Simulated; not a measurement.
{"series": "O replaced by 2 X (5.7 per nm², or 3/2 for each (1×1) cell of the unreconstructed face), on a rearranged form of bare monoclinic HfO₂(001)", "what_changes": "the halogen X", "about": "These values are gathered from the members' own records, and the series may have further members that aren't given here. A pair of members is compared in the methods that have both. The methods disagree on it if two put it in opposite orders, each by more than any stated margin, and it's otherwise too close to tell if one is within that margin. Signs are counted likewise. A percentage is null where the mean size is within the margin. Agreement between methods doesn't show that they're right.", "quantities": [{"quantity": "the mean energy of O(surface) + 2 HX(g) → 2 X(surface) + H₂O(g), in eV", "methods_and_checks": ["r²SCAN+rVV10, on the lowest structures that a search on learned potentials and DFT's relaxations found. A mean or a change counts from the starting surface. RPBE, rev-vdW-DF2 and HSE06 are single points on the r²SCAN+rVV10 structures and lattice, and of those only rev-vdW-DF2 has dispersion. The cell keeps the untreated lattice, so a modified layer can be strained. Energies have no zero-point, thermal or spin–orbit terms, and none is a barrier. These values haven't been checked against measurements. The starting surface is a rearranged form, which a search with nothing added found below the surface as it was first made."], "members": [{"member": "F", "note": "The added atoms lie on the surface, and break none of its back bonds.", "r²SCAN+rVV10": -2.5, "RPBE": -1.77, "rev-vdW-DF2": -2.18, "HSE06": -2.18}, {"member": "Cl", "note": "Back bonds broken in the cell, besides those of the atoms that were exchanged: 7. Added atoms that lie beneath a neighbour: 1. Atoms other than H, N, O, S and halogens that lie over 1.2 Å from the starting places that they best match: 3 Hf (up to 3.9 Å; 2 lifted by over 1.5 Å, and at most 2.4). New bonds among the surface's own atoms: 4 Hf–O.", "r²SCAN+rVV10": -1.39, "RPBE": -0.72, "rev-vdW-DF2": -1.21, "HSE06": -1.15}, {"member": "Br", "note": "Back bonds broken in the cell, besides those of the atoms that were exchanged: 5. Added atoms that lie beneath a neighbour: 1. Atoms other than H, N, O, S and halogens that lie over 1.2 Å from the starting places that they best match: 2 Hf (up to 4.9 Å; 2 lifted by over 1.5 Å, and at most 3.1). New bonds among the surface's own atoms: 4 Hf–O.", "r²SCAN+rVV10": -1.26, "RPBE": -0.49, "rev-vdW-DF2": -1.06, "HSE06": -0.96}], "agreement": {"margin": 0.03, "all methods": {"on_each_member's_sign": {"agree": 3, "disagree": 0}, "on_each_pair's_order": {"agree": 3, "disagree": 0}}, "RPBE against r²SCAN+rVV10": {"on_each_member's_sign": {"agree": 3, "disagree": 0}, "on_each_pair's_order": {"agree": 3, "disagree": 0}, "mean_difference": 0.723, "mean_absolute_difference_as_percent_of_the_mean_size": 42.1, "mean_absolute_difference_in_changes_between_members_as_percent_of_their_mean_size": 8.1}, "rev-vdW-DF2 against r²SCAN+rVV10": {"on_each_member's_sign": {"agree": 3, "disagree": 0}, "on_each_pair's_order": {"agree": 3, "disagree": 0}, "mean_difference": 0.233, "mean_absolute_difference_as_percent_of_the_mean_size": 13.6, "mean_absolute_difference_in_changes_between_members_as_percent_of_their_mean_size": 11.3}, "HSE06 against r²SCAN+rVV10": {"on_each_member's_sign": {"agree": 3, "disagree": 0}, "on_each_pair's_order": {"agree": 3, "disagree": 0}, "mean_difference": 0.287, "mean_absolute_difference_as_percent_of_the_mean_size": 16.7, "mean_absolute_difference_in_changes_between_members_as_percent_of_their_mean_size": 6.5}}}, {"quantity": "the rise of the vacuum level over the slab's inside, in eV", "methods_and_checks": [{"for": ["F"], "about": "r²SCAN+rVV10, on the lowest structures that a search on learned potentials and DFT's relaxations found. A mean or a change counts from the starting surface. RPBE, rev-vdW-DF2 and HSE06 are single points on the r²SCAN+rVV10 structures and lattice, and of those only rev-vdW-DF2 has dispersion. The cell keeps the untreated lattice, so a modified layer can be strained. Energies have no zero-point, thermal or spin–orbit terms, and none is a barrier. These values haven't been checked against measurements. The starting surface is a rearranged form, which a search with nothing added found below the surface as it was first made."}, {"for": ["Cl", "Br"], "about": "r²SCAN+rVV10, on the lowest structures that a search on learned potentials and DFT's relaxations found. A mean or a change counts from the starting surface. RPBE, rev-vdW-DF2 and HSE06 are single points on the r²SCAN+rVV10 structures and lattice, and of those only rev-vdW-DF2 has dispersion. The cell keeps the untreated lattice, so a modified layer can be strained. Energies have no zero-point, thermal or spin–orbit terms, and none is a barrier. These values haven't been checked against measurements. The starting surface is a rearranged form, which a search with nothing added found below the surface as it was first made. A rebuilt layer's shift of levels depends on the structure that its search ended in, which all the methods share. In 76 such layers a second search moved it by a mean 22% (0.24 eV) in r²SCAN+rVV10, and by up to 2 eV, with a change of sign. It moved 78 plain overlayers' shifts by a mean 4%, and seven of those by 0.05 to 0.5 eV."}], "members": [{"member": "F", "r²SCAN+rVV10": 0.69, "RPBE": 0.68, "rev-vdW-DF2": 0.65, "HSE06": 0.75}, {"member": "Cl", "r²SCAN+rVV10": 0.42, "RPBE": 0.5, "rev-vdW-DF2": 0.36, "HSE06": 0.4}, {"member": "Br", "r²SCAN+rVV10": 0.5, "RPBE": 0.53, "rev-vdW-DF2": 0.4, "HSE06": 0.48}], "agreement": {"margin": 0.03, "all methods": {"on_each_member's_sign": {"agree": 3, "disagree": 0}, "on_each_pair's_order": {"agree": 2, "disagree": 0, "too_close_to_tell": 1}}, "RPBE against r²SCAN+rVV10": {"on_each_member's_sign": {"agree": 3, "disagree": 0}, "on_each_pair's_order": {"agree": 2, "disagree": 0, "too_close_to_tell": 1}, "mean_difference": 0.0333, "mean_absolute_difference_as_percent_of_the_mean_size": 7.5, "mean_absolute_difference_in_changes_between_members_as_percent_of_their_mean_size": 33.3}, "rev-vdW-DF2 against r²SCAN+rVV10": {"on_each_member's_sign": {"agree": 3, "disagree": 0}, "on_each_pair's_order": {"agree": 3, "disagree": 0}, "mean_difference": -0.0667, "mean_absolute_difference_as_percent_of_the_mean_size": 12.4, "mean_absolute_difference_in_changes_between_members_as_percent_of_their_mean_size": 22.2}, "HSE06 against r²SCAN+rVV10": {"on_each_member's_sign": {"agree": 3, "disagree": 0}, "on_each_pair's_order": {"agree": 3, "disagree": 0}, "mean_difference": 0.00667, "mean_absolute_difference_as_percent_of_the_mean_size": 6.2, "mean_absolute_difference_in_changes_between_members_as_percent_of_their_mean_size": 29.6}}}, {"quantity": "the energy to take off HfX₄(g), in eV", "methods_and_checks": ["r²SCAN+rVV10. Each value is one local removal from the lowest structure that a search found, with ligands from within 5 Å. What stays behind was only relaxed, so a value is an upper bound, and can jump by several eV between members with the atom that was within reach and how well its hole heals. All the methods share those structures, so their agreement doesn't make such a jump a trend in etching. None has been checked against a measurement. RPBE, rev-vdW-DF2 and HSE06 are single points on the r²SCAN+rVV10 structures and lattice, and of those only rev-vdW-DF2 has dispersion. The cell keeps the untreated lattice, so a modified layer can be strained. Energies have no zero-point, thermal or spin–orbit terms, and none is a barrier."], "members": [{"member": "F", "note": "Bonds cut: 3 Hf–O and 3 Hf–F. It had 4 of its 4 ligands already.", "r²SCAN+rVV10": 4.99, "RPBE": 2.07, "rev-vdW-DF2": 4.05, "HSE06": 3.66}, {"member": "Cl", "note": "Bonds cut: 1 Hf–O and 2 Hf–Cl. It had 4 of its 4 ligands already.", "r²SCAN+rVV10": 2.98, "RPBE": 0.67, "rev-vdW-DF2": 2.55, "HSE06": 1.84}, {"member": "Br", "note": "Bonds cut: 2 Hf–O and 3 Hf–Br. It had 4 of its 4 ligands already.", "r²SCAN+rVV10": 2.65, "RPBE": -0.2, "rev-vdW-DF2": 2.18, "HSE06": 1.23}], "agreement": {"margin": 0.03, "all methods": {"on_each_member's_sign": {"agree": 2, "disagree": 1}, "on_each_pair's_order": {"agree": 3, "disagree": 0}}, "RPBE against r²SCAN+rVV10": {"on_each_member's_sign": {"agree": 2, "disagree": 1}, "on_each_pair's_order": {"agree": 3, "disagree": 0}, "mean_difference": -2.69, "mean_absolute_difference_as_percent_of_the_mean_size": 76.1, "mean_absolute_difference_in_changes_between_members_as_percent_of_their_mean_size": 26.1}, "rev-vdW-DF2 against r²SCAN+rVV10": {"on_each_member's_sign": {"agree": 3, "disagree": 0}, "on_each_pair's_order": {"agree": 3, "disagree": 0}, "mean_difference": -0.613, "mean_absolute_difference_as_percent_of_the_mean_size": 17.3, "mean_absolute_difference_in_changes_between_members_as_percent_of_their_mean_size": 21.8}, "HSE06 against r²SCAN+rVV10": {"on_each_member's_sign": {"agree": 3, "disagree": 0}, "on_each_pair's_order": {"agree": 3, "disagree": 0}, "mean_difference": -1.3, "mean_absolute_difference_as_percent_of_the_mean_size": 36.6, "mean_absolute_difference_in_changes_between_members_as_percent_of_their_mean_size": 12.0}}}]}